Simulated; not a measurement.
{"series": "Local modes of C on a site of As paired with another defect, in zinc-blende AlAs", "what_changes": "the partner, with the pair's charge", "about": "These values are gathered from the members' own records, and the series may have further members that aren't given here. A pair of members is compared in the methods that have both. The methods disagree on it if two put it in opposite orders, each by more than any stated margin, and it's otherwise too close to tell if one is within that margin. Signs are counted likewise. A percentage is null where the mean size is within the margin. Agreement between methods doesn't show that they're right.", "quantities": [{"quantity": "the harmonic wavenumber of the highest local vibrational mode of the defect's light atoms and their neighbours, in cm⁻¹", "methods_and_checks": ["Plane-wave PAW DFT in VASP, by finite displacements, in cells of 64 to 224 sites. Each method relaxes the defect itself, on one fixed lattice. A mode counts as local only outside the host's phonon bands, so a defect with none may still vibrate faster than one whose mode lies in a gap between them. Another method's value is for the mode that is highest in r²SCAN, though it may not be that method's own highest. It's r²SCAN's value times their ratio, which may be from a smaller cell or fewer k-points. A small v is a vacancy. For modes of heavier atoms, r²SCAN passed a check against 45 measured lines in semiconductors, with none in an oxide. It found no mode for one. Its harmonic values of the rest were 2.0% off on average and 9% at worst, and its changes between defects in one host were 8% off, with the right sign in 269 of the 270 that were over 3%. HSE06 was about 2% off, and PBEsol and RPBE 3 to 4% too low."], "members": [{"member": "C_As–v_As(+2)", "note": "In r²SCAN it lies 73% above the host's phonon bands. The light atom with the largest share is C (80%), which is nearest to Al at 1.95 Å and Al at 2.03 Å. Its form may be metastable in r²SCAN.", "r²SCAN": 700.0, "HSE06": 704.0, "PBEsol": 693.0, "RPBE": 697.0}, {"member": "C_As–v_As(0)", "note": "In r²SCAN it lies 69% above the host's phonon bands. The light atom with the largest share is C (80%), which is nearest to Al at 1.96 Å and Al at 2.04 Å.", "r²SCAN": 683.0, "HSE06": 688.0, "PBEsol": 676.0, "RPBE": 682.0}, {"member": "C_As–O_As(0)", "note": "In r²SCAN it lies 72% above the host's phonon bands. The light atom with the largest share is C (80%), which is nearest to Al at 1.95 Å and Al at 2.04 Å.", "r²SCAN": 693.0, "HSE06": 699.0, "PBEsol": 683.0, "RPBE": 687.0}, {"member": "C_As–Si_Al(0)", "note": "In r²SCAN it lies 60% above the host's phonon bands. The light atom with the largest share is C (82%), which is nearest to Si at 1.91 Å and Al at 2.09 Å.", "r²SCAN": 645.0, "HSE06": 660.0, "PBEsol": 652.0, "RPBE": 652.0}, {"member": "C_As–Te_As(0)", "note": "In r²SCAN it lies 60% above the host's phonon bands. The light atom with the largest share is C (82%), which is nearest to Al at 2.00 Å and Al at 2.03 Å.", "r²SCAN": 647.0, "HSE06": 653.0, "PBEsol": 642.0, "RPBE": 647.0}], "agreement": {"margin": 10.0, "all methods": {"on_each_member's_sign": {"agree": 5, "disagree": 0}, "on_each_pair's_order": {"agree": 7, "disagree": 0, "too_close_to_tell": 3}}, "HSE06 against r²SCAN": {"on_each_member's_sign": {"agree": 5, "disagree": 0}, "on_each_pair's_order": {"agree": 7, "disagree": 0, "too_close_to_tell": 3}, "mean_difference": 7.2, "mean_absolute_difference_as_percent_of_the_mean_size": 1.1, "mean_absolute_difference_in_changes_between_members_as_percent_of_their_mean_size": 14.7}, "PBEsol against r²SCAN": {"on_each_member's_sign": {"agree": 5, "disagree": 0}, "on_each_pair's_order": {"agree": 7, "disagree": 0, "too_close_to_tell": 3}, "mean_difference": -4.4, "mean_absolute_difference_as_percent_of_the_mean_size": 1.1, "mean_absolute_difference_in_changes_between_members_as_percent_of_their_mean_size": 23.1}, "RPBE against r²SCAN": {"on_each_member's_sign": {"agree": 5, "disagree": 0}, "on_each_pair's_order": {"agree": 7, "disagree": 0, "too_close_to_tell": 3}, "mean_difference": -0.6, "mean_absolute_difference_as_percent_of_the_mean_size": 0.5, "mean_absolute_difference_in_changes_between_members_as_percent_of_their_mean_size": 18.6}}}]}